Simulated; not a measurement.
{"series": "Local modes of Al_Si–Li_i(0) across hosts", "what_changes": "the host", "about": "These values are gathered from the members' own records, and the series may have further members that aren't given here. A pair of members is compared in the methods that have both. The methods disagree on it if two put it in opposite orders, each by more than any stated margin, and it's otherwise too close to tell if one is within that margin. Signs are counted likewise. A percentage is null where the mean size is within the margin. Agreement between methods doesn't show that they're right.", "quantities": [{"quantity": "the harmonic wavenumber of the highest local vibrational mode of the defect's light atoms and their neighbours, in cm⁻¹", "methods_and_checks": ["Plane-wave PAW DFT in VASP, by finite displacements, in cells of 64 to 224 sites. Each method relaxes the defect itself, on one fixed lattice. A mode counts as local only outside the host's phonon bands, so a defect with none may still vibrate faster than one whose mode lies in a gap between them. Another method's value is for the mode that is highest in r²SCAN, though it may not be that method's own highest. It's r²SCAN's value times their ratio, which may be from a smaller cell or fewer k-points. A small v is a vacancy. For modes of heavier atoms, r²SCAN passed a check against 45 measured lines in semiconductors, with none in an oxide. It found no mode for one. Its harmonic values of the rest were 2.0% off on average and 9% at worst, and its changes between defects in one host were 8% off, with the right sign in 269 of the 270 that were over 3%. HSE06 was about 2% off, and PBEsol and RPBE 3 to 4% too low."], "members": [{"member": "silicon", "note": "In r²SCAN it lies 2% above the host's phonon bands. The light atom with the largest share is Al (38%), which is nearest to Si at 2.37 Å and Li at 2.44 Å.", "r²SCAN": 532.0, "PBEsol": 519.0, "RPBE": 528.0}, {"member": "α-quartz SiO₂", "note": "In r²SCAN it lies in the gap between the host's phonon bands, from 861 to 1062 cm⁻¹. It's mostly a motion of the atoms about the light ones.", "r²SCAN": 1018.0, "HSE06": 1027.0, "PBEsol": 997.0, "RPBE": 983.0}], "agreement": {"margin": 10.0, "all methods": {"on_each_member's_sign": {"agree": 2, "disagree": 0}, "on_each_pair's_order": {"agree": 1, "disagree": 0}}, "PBEsol against r²SCAN": {"on_each_member's_sign": {"agree": 2, "disagree": 0}, "on_each_pair's_order": {"agree": 1, "disagree": 0}, "mean_difference": -17.0, "mean_absolute_difference_as_percent_of_the_mean_size": 2.2, "mean_absolute_difference_in_changes_between_members_as_percent_of_their_mean_size": 1.6}, "RPBE against r²SCAN": {"on_each_member's_sign": {"agree": 2, "disagree": 0}, "on_each_pair's_order": {"agree": 1, "disagree": 0}, "mean_difference": -19.5, "mean_absolute_difference_as_percent_of_the_mean_size": 2.5, "mean_absolute_difference_in_changes_between_members_as_percent_of_their_mean_size": 6.4}}}]}